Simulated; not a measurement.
{"material": "I4/mmm La₂O₂Te(101) on I4/mmm Ba₄As₂O(101)", "family": "junctions of semiconductors and insulators", "design": {"substrate": "Ba4As2O", "film": "La2O2Te", "fit": 1}, "method": "One abrupt interface between two stoichiometric slabs in vacuum, at 0 K, with the film strained to the substrate. Indices are on the axes of each space group's standard setting. Each crystal was relaxed beforehand in r²SCAN+rVV10 in VASP. The learned potential PET-MAD ranked its faces and endings, and with D3 chose the arrangement, and but for magnetic metals and some other magnets set the film's thinning and inner displacements and each slab's far face, which DFT holds as they are. r²SCAN+rVV10 in our DFT code (PAW, 480 eV, dipole correction) relaxed up to 6 Å on each side of the interface, and the same atoms of each slab alone, for up to three pairs of endings. The values are those of the pair with the highest work of separation less the cost of its two cuts, which is the potential's less what the bare slabs gain in DFT. Band edges are those of the unstrained bulk crystals in HSE06, plus any spin–orbit shift from r²SCAN in VASP, lined up by the atoms' potentials in each slab's middle, and followed to the interface along any field there.", "check_against_measurements": {"summary": "The valence offsets were compared with published measurements on 103 pairs, whatever face was measured, and the conduction offsets on 40, many of them derived from measured gaps. They were 0.91 and 0.93 eV off (root mean square). Half of the valence offsets were within 0.38 eV, but 19 missed by over 1 eV, and the worst by 3.9 eV. Sorted afterwards, those with a face that is said to be made neutral by a partly filled plane, or with a warning of a field, did no better than predicting no change, and those with a gap of over 6 eV were about 1.2 eV off. The work and the dipole are unchecked. About a fifth of the library was added after this comparison: most of its magnets, ordered alloys and semimetals, every crystal of over 24 atoms, and those with Pr, Nd or a noble gas.", "properties": {"valence offset": {"bar": "missed, with a mean error in a change of 0.92 eV, against a bar of 0.35 and 1.76 for predicting no change", "least_change_taken_as_resolved": "0.95 eV"}, "conduction offset": {"bar": "missed, with a mean error in a change of 0.70 eV, against a bar of 0.35 and 1.42 for predicting no change", "least_change_taken_as_resolved": "0.95 eV"}}}, "known_limit": "Our DFT code often warns that a k-mesh, which is shifted off Γ, lacks the crystal's symmetry. For 107 bulk crystals with that warning, the HSE06 gaps were within 0.1 eV of VASP's. Its effect on the slabs is untested.", "warnings": ["Nothing tests how far the two crystals would react in time, or whether this interface could be grown. Other faces, endings or oxygen contents can give very different values."], "caution": "Some of these results are doubtful; see the notes after them.", "substrate": {"formula": "Ba4As2O", "space_group": "I4/mmm", "lattice_lengths_A": [5.136, 5.136, 17.242], "face": "(101)", "cells_in_the_ending": 1, "outer_planes_before_relaxing": "BaO, Ba at 0.9 Å, As at 1.8 Å, Ba at 2.5 Å", "on_the_relaxed_bare_face": "each element's outermost atom lies at a depth of 0.0 Å for Ba, 0.1 Å for O and 2.0 Å for As", "hse06_gap_eV": 1.13, "r2scan_rvv10_gap_without_spin_orbit_coupling_eV": 0.94, "spin_orbit_coupling_included": true, "bare_ionisation_energy_eV": 2.12, "bare_electron_affinity_eV": 0.99}, "film": {"formula": "La2O2Te", "space_group": "I4/mmm", "lattice_lengths_A": [4.113, 4.113, 13.07], "face": "(101)", "cells_in_the_ending": 1, "outer_planes_before_relaxing": "La, O at 0.4 Å, Te at 1.3 Å, O at 2.3 Å", "on_the_relaxed_bare_face": "each element's outermost atom lies at a depth of 0.0 Å for La, 0.1 Å for O and 1.1 Å for Te", "note": "The lattice lengths are the unstrained crystal's, and the bare levels the strained film's.", "hse06_gap_eV": 2.62, "r2scan_rvv10_gap_without_spin_orbit_coupling_eV": 2.46, "spin_orbit_coupling_included": true, "bare_ionisation_energy_eV": 2.93, "bare_electron_affinity_eV": 0.31}, "fit": "5 cells of La₂O₂Te(101) on 3 of Ba₄As₂O(101), with [13-1] along [1-1-1], in 138.6 Å² and 230 atoms; the film is strained by +1.8% and −3.4% in the plane and +0.7% along its normal", "values": {"valence_offset_eV": -0.7, "conduction_offset_eV": 0.78, "work_of_separation_J_per_m2": 1.04, "shortest_distance_across_A": 2.23, "interface_dipole_eV": 0.1, "alignment": "straddling (type I), with the lower conduction edge in Ba₄As₂O and the higher valence edge in Ba₄As₂O"}, "standard_errors": {}, "definitions": {"valence_offset_eV": "The film's valence edge less the substrate's.", "conduction_offset_eV": "The film's conduction edge less the substrate's.", "work_of_separation_J_per_m2": "The energy to part the interface into two relaxed slabs, with the film still strained.", "shortest_distance_across_A": "The shortest distance between an atom of the substrate and one of the film.", "interface_dipole_eV": "How far joining raises the film's levels against the substrate's, from where a common vacuum level puts them."}, "search": ["the learned potential PET-MAD, with D3's dispersion, relaxed 32 placings of 2 pairs of endings, and has a work of separation of 1.00 J/m² for this one", "Ba₄As₂O ends, before relaxing and in one cell of its face, in BaO, Ba at 0.9 Å, As at 1.8 Å, Ba at 2.5 Å", "La₂O₂Te ends, before relaxing and in one cell of its face, in La, O at 0.4 Å, Te at 1.3 Å, O at 2.3 Å"], "other_endings": ["in the same DFT with Ba₄As₂O ending in Ba, As at 0.9 Å, Ba at 1.6 Å, As at 2.3 Å, which ranks 0.21 J/m² behind: valence offset −0.61 eV, conduction offset +0.88 eV, dipole −0.34 eV and work of separation 0.84 J/m², with a bare ionisation energy of 2.65 eV for Ba₄As₂O and O–Ba nearest across (its joined cell's furthest atom, of Ba, moved 2.99 Å; less sure, for a field in a slab, a rearranged joined cell and the start of a reaction or of mixing)"], "bonding": "shortest distance across 2.23 Å (La–O, the film's atom first); contacts within 1.17 times their covalent radii and 0.7 Å of both atoms' shortest: La–O 2.2 per nm² at 2.23–2.36 Å, O–Ba 2.9 per nm² at 2.49–2.95 Å, La–As 0.7 per nm² at 3.27 Å, Te–Ba 0.7 per nm² at 3.65 Å", "structure": {"cell_A": [[2.568, 8.995, 0.0], [-15.408, 0.0, 0.0], [0.0, 0.0, 57.6]], "symbols": "Ba As Ba As Ba Ba O Ba As Ba As Ba Ba O Ba As Ba As Ba Ba O Ba As Ba As Ba Ba O Ba As Ba As Ba Ba O Ba As Ba As Ba Ba O Ba As Ba As Ba Ba O Ba As Ba As Ba Ba O Ba As Ba As Ba Ba O Ba As Ba As Ba Ba O Ba As Ba As Ba Ba O Ba As Ba As Ba Ba O Ba As Ba As Ba Ba O Ba As Ba As Ba Ba O Ba As Ba As Ba Ba O La O Te O La La O Te O La La O Te O La La O Te O La La O Te O La La O Te O La La O Te O La La O Te O La La O Te O La La O Te O La La O Te O La La O Te O La La O Te O La La O Te O La La O Te O La La O Te O La La O Te O La La O Te O La La O Te O La La O Te O La La O Te O La La O Te O La La O Te O La La O Te O La La O Te O La", "substrate_atoms": 105, "positions_from_the_learned_potential_A": [[-7.71, 1.16, 7.28], [-7.71, 4.04, 8.19], [-10.28, 6.14, 8.07], [-7.71, 8.78, 8.93], [-10.28, 2.88, 10.17], [-7.71, 5.91, 10.83], [-10.28, 5.99, 10.63], [-10.28, 8.68, 11.58], [-7.7, 2.89, 12.6], [-10.27, 5.13, 13.27], [-7.7, 7.38, 13.94], [-10.27, 1.5, 14.87], [-7.7, 4.4, 15.73], [-10.27, 4.4, 15.73], [-10.27, 7.29, 16.6], [-7.7, 1.42, 17.53], [-10.27, 3.67, 18.19], [-7.7, 5.91, 18.86], [-10.27, 0.04, 19.79], [-7.7, 2.93, 20.66], [-10.27, 2.93, 20.66], [-10.27, 5.83, 21.52], [-10.27, 8.95, 22.45], [-10.27, 2.2, 23.12], [-7.7, 4.44, 23.79], [-7.7, 7.57, 24.72], [-7.66, 1.34, 25.58], [-10.27, 1.6, 25.63], [-10.11, 4.26, 26.21], [-10.16, 7.56, 26.98], [-10.1, 0.74, 28.1], [-7.77, 3.07, 28.47], [-7.82, 6.29, 28.96], [-9.88, 2.81, 30.95], [-8.23, 8.56, 30.28], [-2.58, 1.16, 7.28], [-2.57, 4.04, 8.19], [-5.14, 6.14, 8.07], [-2.58, 8.78, 8.93], [-5.14, 2.88, 10.17], [-2.57, 5.91, 10.83], [-5.14, 5.99, 10.63], [-5.14, 8.68, 11.58], [-2.57, 2.89, 12.6], [-5.14, 5.13, 13.27], [-2.57, 7.38, 13.94], [-5.14, 1.5, 14.87], [-2.57, 4.4, 15.73], [-5.14, 4.4, 15.73], [-5.14, 7.29, 16.6], [-2.57, 1.42, 17.53], [-5.14, 3.67, 18.19], [-2.57, 5.91, 18.86], [-5.14, 0.04, 19.79], [-2.57, 2.93, 20.66], [-5.14, 2.93, 20.66], [-5.14, 5.83, 21.52], [-5.14, 8.95, 22.45], [-5.14, 2.2, 23.12], [-2.57, 4.44, 23.79], [-2.57, 7.57, 24.72], [-2.62, 1.41, 25.6], [-5.13, 1.52, 25.65], [-5.14, 4.26, 26.45], [-5.2, 7.42, 27.23], [-5.2, 0.81, 28.39], [-2.58, 3.05, 28.94], [-3.33, 6.23, 30.19], [0.4, 8.13, 30.89], [-2.84, 8.6, 30.54], [-12.85, 1.16, 7.28], [-12.84, 4.04, 8.19], [-0.0, 6.14, 8.07], [-12.85, 8.78, 8.93], [-0.01, 2.88, 10.17], [-12.84, 5.91, 10.83], [-0.0, 5.99, 10.63], [-0.01, 8.68, 11.58], [-12.84, 2.89, 12.6], [-0.0, 5.13, 13.27], [-12.84, 7.38, 13.94], [-0.0, 1.5, 14.87], [-12.84, 4.4, 15.73], [-0.0, 4.4, 15.73], [-0.0, 7.29, 16.6], [-12.84, 1.42, 17.53], [0.0, 3.67, 18.19], [-12.84, 5.91, 18.86], [-0.0, 0.04, 19.79], [-12.84, 2.93, 20.66], [-0.0, 2.93, 20.66], [-0.0, 5.83, 21.52], [-0.0, 8.95, 22.45], [-0.0, 2.2, 23.12], [-12.84, 4.44, 23.79], [-12.84, 7.57, 24.72], [-12.86, 1.59, 25.7], [-0.06, 1.8, 25.86], [-0.29, 4.42, 26.5], [0.08, 7.62, 27.32], [-0.17, 1.06, 28.24], [-12.71, 3.12, 28.76], [-12.63, 6.23, 28.44], [-13.18, 0.54, 30.68], [-12.39, 7.7, 30.42], [-4.91, 6.38, 50.32], [-2.65, 6.35, 50.2], [-3.09, 2.31, 49.22], [-4.59, 5.72, 48.21], [-2.27, 5.55, 47.94], [-0.73, 1.9, 46.56], [-3.02, 7.1, 46.25], [-3.55, 3.34, 45.28], [-0.48, 1.39, 44.29], [-2.79, 6.63, 43.92], [-1.23, 2.98, 42.68], [-2.51, 1.03, 42.31], [-4.06, 4.47, 41.33], [-0.99, 2.52, 40.34], [-2.27, 0.57, 39.97], [-1.74, 4.12, 38.73], [-3.02, 2.16, 38.36], [-4.57, 5.61, 37.38], [-1.5, 3.64, 36.41], [-2.78, 1.69, 36.06], [-2.26, 5.21, 34.75], [-3.49, 3.28, 34.4], [-4.98, 6.62, 33.37], [-1.94, 4.68, 32.33], [-3.25, 2.75, 32.11], [-1.31, 8.18, 50.32], [0.95, 8.15, 50.2], [0.5, 4.11, 49.22], [-0.99, 7.52, 48.21], [1.33, 7.35, 47.94], [-12.54, 3.7, 46.56], [0.58, 8.9, 46.25], [0.04, 5.14, 45.28], [-12.29, 3.19, 44.29], [0.8, 8.43, 43.92], [-13.04, 4.78, 42.68], [-14.33, 2.83, 42.31], [-0.47, 6.27, 41.33], [-12.8, 4.32, 40.34], [-14.09, 2.37, 39.97], [-13.55, 5.92, 38.73], [0.57, 3.96, 38.36], [-0.98, 7.41, 37.38], [-13.34, 5.4, 36.41], [0.81, 3.42, 36.1], [1.24, 6.93, 34.82], [0.04, 4.93, 34.42], [-1.4, 8.56, 33.7], [1.37, 6.29, 32.4], [0.29, 4.29, 32.21], [-0.29, 0.98, 50.32], [-13.44, 0.95, 50.2], [-11.31, 5.91, 49.22], [0.03, 0.32, 48.21], [-13.05, 0.15, 47.94], [-8.95, 5.5, 46.56], [-13.81, 1.7, 46.25], [-11.77, 6.94, 45.28], [-8.69, 4.98, 44.29], [-13.58, 1.23, 43.92], [-9.44, 6.58, 42.68], [-10.73, 4.63, 42.31], [-12.28, 8.07, 41.33], [-9.2, 6.12, 40.34], [-10.49, 4.17, 39.97], [-9.95, 7.71, 38.73], [-11.24, 5.76, 38.36], [0.05, 0.21, 37.38], [-9.72, 7.21, 36.4], [-11.01, 5.26, 36.06], [-10.47, 8.8, 34.82], [-11.88, 6.86, 34.47], [-0.46, 1.21, 33.21], [-10.13, 8.08, 32.64], [-11.68, 6.4, 32.23], [-12.1, 2.78, 50.32], [-9.84, 2.75, 50.2], [-7.72, 7.71, 49.22], [-11.78, 2.12, 48.21], [-9.46, 1.95, 47.94], [-5.35, 7.3, 46.56], [-10.21, 3.5, 46.25], [-8.18, 8.74, 45.28], [-5.1, 6.78, 44.29], [-9.98, 3.03, 43.92], [-5.85, 8.38, 42.68], [-7.13, 6.43, 42.31], [-11.25, 0.88, 41.33], [-5.61, 7.92, 40.34], [-6.9, 5.97, 39.97], [-8.93, 0.52, 38.73], [-7.64, 7.56, 38.36], [-11.76, 2.01, 37.38], [-8.66, 0.03, 36.42], [-7.38, 7.07, 36.09], [-9.35, 1.62, 34.78], [-8.14, 8.71, 34.56], [-12.27, 3.08, 33.45], [-9.04, 0.99, 32.47], [-7.74, 8.0, 32.38], [-8.5, 4.58, 50.32], [-6.24, 4.55, 50.2], [-6.69, 0.51, 49.22], [-8.18, 3.92, 48.21], [-5.86, 3.75, 47.94], [-4.33, 0.1, 46.56], [-6.62, 5.3, 46.25], [-7.15, 1.54, 45.28], [-1.5, 8.58, 44.29], [-6.39, 4.83, 43.92], [-4.82, 1.18, 42.68], [-3.54, 8.23, 42.31], [-7.66, 2.67, 41.33], [-4.58, 0.72, 40.34], [-3.3, 7.77, 39.97], [-5.33, 2.32, 38.73], [-6.62, 0.37, 38.36], [-8.17, 3.81, 37.38], [-5.08, 1.87, 36.41], [-3.77, 8.87, 36.08], [-5.82, 3.38, 34.67], [-7.07, 1.43, 34.46], [-8.68, 4.91, 33.32], [-5.44, 2.68, 32.43], [-6.62, 0.74, 32.14]], "relaxed_positions_A": [[-7.71, 1.16, 7.28], [-7.71, 4.04, 8.19], [-10.28, 6.14, 8.07], [-7.71, 8.78, 8.93], [-10.28, 2.88, 10.17], [-7.71, 5.91, 10.83], [-10.28, 5.99, 10.63], [-10.28, 8.68, 11.58], [-7.7, 2.89, 12.6], [-10.27, 5.13, 13.27], [-7.7, 7.38, 13.94], [-10.27, 1.5, 14.87], [-7.7, 4.4, 15.73], [-10.27, 4.4, 15.73], [-10.27, 7.29, 16.6], [-7.7, 1.42, 17.53], [-10.27, 3.67, 18.19], [-7.7, 5.91, 18.86], [-10.27, 0.04, 19.79], [-7.7, 2.93, 20.66], [-10.27, 2.93, 20.66], [-10.27, 5.83, 21.52], [-10.27, 8.95, 22.45], [-10.27, 2.2, 23.12], [-7.7, 4.44, 23.79], [-7.7, 7.57, 24.72], [-7.66, 1.34, 25.58], [-10.27, 1.6, 25.63], [-10.11, 4.25, 26.22], [-10.15, 7.55, 27.02], [-10.1, 0.72, 28.08], [-7.76, 3.09, 28.48], [-7.79, 6.28, 28.98], [-9.89, 2.8, 30.93], [-8.24, 8.6, 30.27], [-2.58, 1.16, 7.28], [-2.57, 4.04, 8.19], [-5.14, 6.14, 8.07], [-2.58, 8.78, 8.93], [-5.14, 2.88, 10.17], [-2.57, 5.91, 10.83], [-5.14, 5.99, 10.63], [-5.14, 8.68, 11.58], [-2.57, 2.89, 12.6], [-5.14, 5.13, 13.27], [-2.57, 7.38, 13.94], [-5.14, 1.5, 14.87], [-2.57, 4.4, 15.73], [-5.14, 4.4, 15.73], [-5.14, 7.29, 16.6], [-2.57, 1.42, 17.53], [-5.14, 3.67, 18.19], [-2.57, 5.91, 18.86], [-5.14, 0.04, 19.79], [-2.57, 2.93, 20.66], [-5.14, 2.93, 20.66], [-5.14, 5.83, 21.52], [-5.14, 8.95, 22.45], [-5.14, 2.2, 23.12], [-2.57, 4.44, 23.79], [-2.57, 7.57, 24.72], [-2.63, 1.37, 25.6], [-5.13, 1.55, 25.67], [-5.12, 4.24, 26.45], [-5.18, 7.41, 27.28], [-5.21, 0.81, 28.38], [-2.6, 3.01, 28.89], [-3.24, 6.22, 30.17], [0.4, 8.16, 30.87], [-2.79, 8.62, 30.56], [-12.85, 1.16, 7.28], [-12.84, 4.04, 8.19], [-0.0, 6.14, 8.07], [-12.85, 8.78, 8.93], [-0.01, 2.88, 10.17], [-12.84, 5.91, 10.83], [-0.0, 5.99, 10.63], [-0.01, 8.68, 11.58], [-12.84, 2.89, 12.6], [0.0, 5.13, 13.27], [-12.84, 7.38, 13.94], [0.0, 1.5, 14.87], [-12.84, 4.4, 15.73], [0.0, 4.4, 15.73], [0.0, 7.29, 16.6], [-12.84, 1.42, 17.53], [0.0, 3.67, 18.19], [-12.84, 5.91, 18.86], [0.0, 0.04, 19.79], [-12.84, 2.93, 20.66], [0.0, 2.93, 20.66], [0.0, 5.83, 21.52], [0.0, 8.95, 22.45], [0.0, 2.2, 23.12], [-12.84, 4.44, 23.79], [-12.84, 7.57, 24.72], [-12.86, 1.58, 25.69], [-0.06, 1.77, 25.85], [-0.33, 4.39, 26.49], [0.03, 7.59, 27.36], [-0.15, 1.05, 28.23], [-12.7, 3.11, 28.73], [-12.65, 6.24, 28.42], [-13.19, 0.54, 30.65], [-12.43, 7.72, 30.39], [-4.9, 6.35, 50.36], [-2.64, 6.32, 50.23], [-3.08, 2.28, 49.26], [-4.58, 5.69, 48.24], [-2.26, 5.51, 47.98], [-0.72, 1.87, 46.6], [-3.01, 7.07, 46.29], [-3.54, 3.31, 45.31], [-0.47, 1.35, 44.33], [-2.78, 6.6, 43.96], [-1.22, 2.95, 42.71], [-2.5, 1.0, 42.35], [-4.05, 4.44, 41.36], [-0.97, 2.49, 40.38], [-2.26, 0.54, 40.01], [-1.73, 4.08, 38.76], [-3.01, 2.13, 38.4], [-4.56, 5.58, 37.41], [-1.49, 3.63, 36.42], [-2.77, 1.68, 36.07], [-2.26, 5.19, 34.73], [-3.48, 3.26, 34.39], [-4.99, 6.59, 33.35], [-1.94, 4.68, 32.32], [-3.26, 2.76, 32.08], [-1.3, 8.15, 50.36], [0.96, 8.12, 50.23], [0.51, 4.08, 49.26], [-0.98, 7.49, 48.24], [1.34, 7.31, 47.98], [-12.53, 3.67, 46.6], [0.59, 8.87, 46.29], [0.05, 5.11, 45.31], [-12.28, 3.15, 44.33], [0.81, 8.4, 43.96], [-13.03, 4.75, 42.71], [-14.31, 2.8, 42.35], [-0.46, 6.24, 41.36], [-12.79, 4.29, 40.38], [-14.08, 2.34, 40.01], [-13.54, 5.88, 38.76], [0.58, 3.93, 38.4], [-0.97, 7.37, 37.41], [-13.33, 5.38, 36.43], [0.82, 3.41, 36.1], [1.25, 6.92, 34.81], [0.05, 4.91, 34.42], [-1.41, 8.53, 33.72], [1.38, 6.31, 32.39], [0.31, 4.3, 32.2], [-0.28, 0.95, 50.36], [-13.42, 0.92, 50.23], [-11.3, 5.88, 49.26], [0.04, 0.29, 48.24], [-13.04, 0.12, 47.98], [-8.94, 5.46, 46.6], [-13.79, 1.67, 46.29], [-11.76, 6.9, 45.31], [-8.68, 4.95, 44.33], [-13.57, 1.2, 43.96], [-9.43, 6.55, 42.71], [-10.72, 4.6, 42.35], [-12.27, 8.04, 41.36], [-9.19, 6.09, 40.38], [-10.48, 4.14, 40.01], [-9.94, 7.68, 38.76], [-11.23, 5.73, 38.4], [0.06, 0.18, 37.41], [-9.72, 7.19, 36.42], [-11.0, 5.25, 36.07], [-10.47, 8.78, 34.81], [-11.87, 6.84, 34.46], [-0.45, 1.21, 33.23], [-10.14, 8.09, 32.61], [-11.68, 6.4, 32.2], [-12.09, 2.75, 50.36], [-9.83, 2.72, 50.23], [-7.7, 7.68, 49.26], [-11.77, 2.09, 48.24], [-9.45, 1.92, 47.98], [-5.34, 7.26, 46.6], [-10.2, 3.47, 46.29], [-8.17, 8.7, 45.31], [-5.09, 6.75, 44.33], [-9.97, 3.0, 43.96], [-5.84, 8.35, 42.71], [-7.12, 6.39, 42.35], [-11.24, 0.84, 41.36], [-5.6, 7.89, 40.38], [-6.89, 5.93, 40.01], [-8.92, 0.49, 38.76], [-7.63, 7.53, 38.4], [-11.75, 1.98, 37.41], [-8.66, 0.0, 36.44], [-7.37, 7.05, 36.11], [-9.36, 1.59, 34.78], [-8.14, 8.69, 34.56], [-12.28, 3.05, 33.48], [-9.05, 0.99, 32.46], [-7.75, 7.99, 32.37], [-8.49, 4.55, 50.36], [-6.23, 4.52, 50.23], [-6.68, 0.48, 49.26], [-8.17, 3.89, 48.24], [-5.85, 3.71, 47.98], [-4.32, 0.07, 46.6], [-6.6, 5.27, 46.29], [-7.14, 1.51, 45.31], [-1.49, 8.55, 44.33], [-6.38, 4.8, 43.96], [-4.81, 1.15, 42.71], [-3.53, 8.19, 42.35], [-7.65, 2.64, 41.36], [-4.57, 0.69, 40.38], [-3.29, 7.73, 40.01], [-5.32, 2.28, 38.76], [-6.61, 0.33, 38.4], [-8.16, 3.78, 37.41], [-5.07, 1.85, 36.43], [-3.76, 8.86, 36.09], [-5.83, 3.35, 34.66], [-7.07, 1.4, 34.47], [-8.71, 4.89, 33.37], [-5.45, 2.66, 32.44], [-6.64, 0.72, 32.14]], "largest_force_eV_per_A": 0.02}, "notes_on_the_results": {"warnings": ["The slab of Ba₄As₂O carries a field, by which its levels are put 0.13 eV higher at the interface than in its middle. The values are less sure for that.", "The joined cell has rearranged, moving an atom of Ba in Ba₄As₂O by 3.6 Å, and another search could end elsewhere.", "The crystals have begun to react or mix, and the values include that. These atoms have lost at least half of their shortest bonds to their own crystal, and are bonded to the other: 1 Ba of Ba₄As₂O (from O to O)."]}, "run_times": ["structure search with the learned potential PET-MAD and D3 (230 atoms): 408 s on 16 vCPUs (AMD EPYC).", "r²SCAN+rVV10 potentials and edges of a bulk crystal in our DFT code, 2 runs (5 to 7 atoms): 6 s each on 16 vCPUs (AMD EPYC).", "HSE06 band edges of a bulk crystal in our DFT code, 2 runs (5 to 7 atoms): 10 to 17 s each on 16 vCPUs (AMD EPYC, Intel Xeon).", "r²SCAN+rVV10 relaxation of a slab in our DFT code, 5 runs (105 to 230 atoms): 184 to 1,774 s each on 16 vCPUs (AMD EPYC, Intel Xeon).", "r²SCAN+rVV10 single point of a slab in our DFT code, 2 runs (230 atoms): 480 to 531 s each on 60 vCPUs (Intel Xeon).", "r²SCAN+rVV10 single point of a slab in our DFT code, 3 runs (105 to 125 atoms): 177 to 428 s each on 16 vCPUs (AMD EPYC, Intel Xeon)."]}